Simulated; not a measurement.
{"formula": "Rb7ZrP4", "space_group": "Pmn2_1", "property": "orbital make-up of the electronic states", "method": {"name": "r²SCAN+rVV10, with Löwdin's projections of the states", "program": "our DFT code", "known_error": "In our tests on 61 crystals, our DFT code and VASP agreed within 0.05 eV on a centre and 1 point on a share nine times in ten, but another choice of orbitals often changes a share by 10 to 60% of itself, and typically moves a centre by 0.1 eV, or by 0.3 for an early metal's d and 0.7 for a metal's p."}, "notes": ["Our DFT code projects the states on free atoms' orbitals, made orthogonal by Löwdin's method, and our own script averages over energy, so counts and shares are approximate.", "A shell's centre is the mean energy of the middle 80% of its filled states, over all its element's atoms, and its marks are the means around their 10% and 90% points. Its count includes its share of the bonds, so a formally empty shell has one too.", "Energies are from the Fermi level, and states are counted down to −17 eV. A shell may have gaps between its marks, so its centre is a mean and needn't be a level. Weight in a distant band can pull a mark far out, and the centre too.", "Densities of states are of both spins, and are converged to about 5%, except beside narrow peaks and in dips. Those at the Fermi level are averaged over about 0.1 eV, so beside a steep edge they take in its tail.", "The empty d shell of Rb isn't projected on, though those of Ca, Sr and Ba are. So the other atoms' figures take in part of that weight, and can read up to about a fifth higher than they would beside one of those three.", "The rest of the states lies in shells that aren't named, such as most elements' outer s, or in no orbital, as between the atoms. Most metals' empty p shells aren't projected on, so their neighbours' counts and shares take in part of that weight.", "These states are calculated without spin–orbit coupling, which would split Rb 4p."], "caution": "The crystal's structure or ground state is in some doubt; see the notes after the results.", "values": {"filled_shells": {"Rb 4p": {"electrons_per_atom": 6.0, "centre_eV": -11.93, "lower_mark_eV": -12.5, "upper_mark_eV": -11.5}, "Zr 4d": {"electrons_per_atom": 2.9, "centre_eV": null, "lower_mark_eV": null, "upper_mark_eV": -0.9}, "P 3p": {"electrons_per_atom": 4.4, "centre_eV": -0.89, "lower_mark_eV": -1.6, "upper_mark_eV": -0.2}}, "states_at_the_fermi_level_per_eV_per_atom": 0.79, "mean_states_per_eV_per_atom_in_ranges_from_the_fermi_level": {"−1.5 to 0 eV": 1.11, "−0.3 to 0 eV": 0.92, "0 to 0.3 eV": 0.28, "0 to 1.5 eV": 0.056}, "shares_at_the_fermi_level_percent": {"P 3p": 91, "the rest": 9}, "states_at_the_fermi_level_per_eV_per_atom_of_its_element": {"Zr 4d": 0.043, "P 3p": 2.16}}, "structure": {"cell": {"a": 10.304, "b": 9.471, "c": 8.468}, "sites": [["Rb", "2a", 0, 0.0394, 0], ["Rb", "2a", 0, 0.3467, 0.2023], ["Rb", "2a", 0, 0.9147, 0.4595], ["Rb", "4b", 0.2069, 0.5401, 0.4823], ["Rb", "4b", 0.2108, 0.1676, 0.6578], ["Zr", "2a", 0, 0.6811, 0.8608], ["P", "2a", 0, 0.4198, 0.7819], ["P", "2a", 0, 0.6876, 0.1593], ["P", "4b", 0.2049, 0.8125, 0.7656]], "relaxed_in": "r²SCAN+rVV10", "starting_structure": "a guess, made by putting other elements into another crystal's structure, and relaxing or resizing it with learned potentials"}, "ground_state": {"method": "r²SCAN+rVV10", "program": "our DFT code", "energy_above_hull_meV_per_atom": 0, "magnetic_order": "ferromagnetic", "kind_of_order_is_decided_in_this_method": false}, "notes_on_the_results": {"notes": ["Part of Zr 4d lies far down, among the s bands, which pull its lower mark down to −5.9 eV, and can pull its centre too, which comes out at −1.37 eV, so neither is given as a value.", "Within 1.5 eV of the Fermi level the density of states, per eV and atom and averaged over about 0.1 eV, is highest (1.85) at −0.90 eV. It stays above half of that from −1.48 to −0.68 eV. Unaveraged, it is under 0.002, as in a gap or a very light band, from about +0.24 to +1.69 eV.", "The remaining notes are on the crystal's structure and ground state.", "The magnetic order is undecided, since the lowest states are too close to rank with confidence. DFT often gives a metal weak moments that the real one lacks, so this one's may not be real.", "The ground state's Fermi level lies about 0.2 eV below a gap of about 1.4 eV, with 2 holes between them for every 24 atoms."]}, "run_times": {"this_property": ["Our DFT code, r²SCAN+rVV10 single point with density of states (24 atoms, 80 k-points, 392-point k-mesh for the density of states, spin-polarised): 9.0 min on 16 vCPUs (Intel Xeon)."]}}